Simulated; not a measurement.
{"series": "NH₂ replaced by X (6.0 per nm², or 3 for each (1×1) cell of the unreconstructed face), on β-Si₃N₄(0001) with 6.0 NH₂ and 6.0 NH per nm²", "what_changes": "the halogen X", "about": "These values are gathered from the members' own records, and the series may have further members that aren't given here. A pair of members is compared in the methods that have both. The methods disagree on it if two put it in opposite orders, each by more than any stated margin, and it's otherwise too close to tell if one is within that margin. Signs are counted likewise. A percentage is null where the mean size is within the margin. Agreement between methods doesn't show that they're right.", "quantities": [{"quantity": "the mean energy of NH₂(surface) + HX(g) → X(surface) + NH₃(g), in eV", "methods_and_checks": ["r²SCAN+rVV10, on the lowest structures that a search on learned potentials and DFT's relaxations found. A mean or a change counts from the starting surface. RPBE, rev-vdW-DF2 and HSE06 are single points on the r²SCAN+rVV10 structures and lattice, and of those only rev-vdW-DF2 has dispersion. The cell keeps the untreated lattice, so a modified layer can be strained. Energies have no zero-point, thermal or spin–orbit terms, and none is a barrier. These values haven't been checked against measurements."], "members": [{"member": "F", "note": "The added atoms lie on the surface, and break none of its back bonds.", "r²SCAN+rVV10": -1.01, "RPBE": -1.09, "rev-vdW-DF2": -0.92, "HSE06": -1.02}, {"member": "Cl", "note": "The added atoms lie on the surface, and break none of its back bonds.", "r²SCAN+rVV10": -0.36, "RPBE": -0.38, "rev-vdW-DF2": -0.34, "HSE06": -0.34}, {"member": "Br", "note": "The added atoms lie on the surface, and break none of its back bonds.", "r²SCAN+rVV10": -0.29, "RPBE": -0.26, "rev-vdW-DF2": -0.28, "HSE06": -0.24}], "agreement": {"margin": 0.03, "all methods": {"on_each_member's_sign": {"agree": 3, "disagree": 0}, "on_each_pair's_order": {"agree": 3, "disagree": 0}}, "RPBE against r²SCAN+rVV10": {"on_each_member's_sign": {"agree": 3, "disagree": 0}, "on_each_pair's_order": {"agree": 3, "disagree": 0}, "mean_difference": -0.0233, "mean_absolute_difference_as_percent_of_the_mean_size": 7.8, "mean_absolute_difference_in_changes_between_members_as_percent_of_their_mean_size": 15.3}, "rev-vdW-DF2 against r²SCAN+rVV10": {"on_each_member's_sign": {"agree": 3, "disagree": 0}, "on_each_pair's_order": {"agree": 3, "disagree": 0}, "mean_difference": 0.04, "mean_absolute_difference_as_percent_of_the_mean_size": 7.2, "mean_absolute_difference_in_changes_between_members_as_percent_of_their_mean_size": 11.1}, "HSE06 against r²SCAN+rVV10": {"on_each_member's_sign": {"agree": 3, "disagree": 0}, "on_each_pair's_order": {"agree": 3, "disagree": 0}, "mean_difference": 0.02, "mean_absolute_difference_as_percent_of_the_mean_size": 4.8, "mean_absolute_difference_in_changes_between_members_as_percent_of_their_mean_size": 8.3}}}, {"quantity": "the rise of the vacuum level over the slab's inside, in eV", "methods_and_checks": ["r²SCAN+rVV10, on the lowest structures that a search on learned potentials and DFT's relaxations found. A mean or a change counts from the starting surface. RPBE, rev-vdW-DF2 and HSE06 are single points on the r²SCAN+rVV10 structures and lattice, and of those only rev-vdW-DF2 has dispersion. The cell keeps the untreated lattice, so a modified layer can be strained. Energies have no zero-point, thermal or spin–orbit terms, and none is a barrier. These values haven't been checked against measurements."], "members": [{"member": "F", "r²SCAN+rVV10": 2.04, "RPBE": 1.97, "rev-vdW-DF2": 1.98, "HSE06": 2.11}, {"member": "Cl", "r²SCAN+rVV10": 2.25, "RPBE": 2.2, "rev-vdW-DF2": 2.17, "HSE06": 2.28}, {"member": "Br", "r²SCAN+rVV10": 2.24, "RPBE": 2.15, "rev-vdW-DF2": 2.12, "HSE06": 2.25}], "agreement": {"margin": 0.03, "all methods": {"on_each_member's_sign": {"agree": 3, "disagree": 0}, "on_each_pair's_order": {"agree": 2, "disagree": 0, "too_close_to_tell": 1}}, "RPBE against r²SCAN+rVV10": {"on_each_member's_sign": {"agree": 3, "disagree": 0}, "on_each_pair's_order": {"agree": 2, "disagree": 0, "too_close_to_tell": 1}, "mean_difference": -0.07, "mean_absolute_difference_as_percent_of_the_mean_size": 3.2, "mean_absolute_difference_in_changes_between_members_as_percent_of_their_mean_size": 19.0}, "rev-vdW-DF2 against r²SCAN+rVV10": {"on_each_member's_sign": {"agree": 3, "disagree": 0}, "on_each_pair's_order": {"agree": 2, "disagree": 0, "too_close_to_tell": 1}, "mean_difference": -0.0867, "mean_absolute_difference_as_percent_of_the_mean_size": 4.0, "mean_absolute_difference_in_changes_between_members_as_percent_of_their_mean_size": 28.6}, "HSE06 against r²SCAN+rVV10": {"on_each_member's_sign": {"agree": 3, "disagree": 0}, "on_each_pair's_order": {"agree": 2, "disagree": 0, "too_close_to_tell": 1}, "mean_difference": 0.0367, "mean_absolute_difference_as_percent_of_the_mean_size": 1.7, "mean_absolute_difference_in_changes_between_members_as_percent_of_their_mean_size": 28.6}}}, {"quantity": "the energy to take off SiX₄(g), in eV", "methods_and_checks": ["r²SCAN+rVV10. Each value is one local removal from the lowest structure that a search found, with ligands from within 5 Å. What stays behind was only relaxed, so a value is an upper bound, and can jump by several eV between members with the atom that was within reach and how well its hole heals. All the methods share those structures, so their agreement doesn't make such a jump a trend in etching. None has been checked against a measurement. RPBE, rev-vdW-DF2 and HSE06 are single points on the r²SCAN+rVV10 structures and lattice, and of those only rev-vdW-DF2 has dispersion. The cell keeps the untreated lattice, so a modified layer can be strained. Energies have no zero-point, thermal or spin–orbit terms, and none is a barrier."], "members": [{"member": "F", "note": "Bonds cut: 3 Si–N and 3 Si–F. It had 1 of its 4 ligands, and took 3 from other atoms.", "r²SCAN+rVV10": 8.9, "RPBE": 6.67, "rev-vdW-DF2": 8.1, "HSE06": 8.25}, {"member": "Cl", "note": "Bonds cut: 3 Si–Cl and 3 Si–N. It had 1 of its 4 ligands, and took 3 from other atoms.", "r²SCAN+rVV10": 8.41, "RPBE": 5.52, "rev-vdW-DF2": 7.71, "HSE06": 7.38}, {"member": "Br", "note": "Bonds cut: 3 Si–N and 3 Si–Br. It had 1 of its 4 ligands, and took 3 from other atoms.", "r²SCAN+rVV10": 8.33, "RPBE": 5.08, "rev-vdW-DF2": 7.6, "HSE06": 7.08}], "agreement": {"margin": 0.03, "all methods": {"on_each_member's_sign": {"agree": 3, "disagree": 0}, "on_each_pair's_order": {"agree": 3, "disagree": 0}}, "RPBE against r²SCAN+rVV10": {"on_each_member's_sign": {"agree": 3, "disagree": 0}, "on_each_pair's_order": {"agree": 3, "disagree": 0}, "mean_difference": -2.79, "mean_absolute_difference_as_percent_of_the_mean_size": 32.6, "mean_absolute_difference_in_changes_between_members_as_percent_of_their_mean_size": 178.9}, "rev-vdW-DF2 against r²SCAN+rVV10": {"on_each_member's_sign": {"agree": 3, "disagree": 0}, "on_each_pair's_order": {"agree": 3, "disagree": 0}, "mean_difference": -0.743, "mean_absolute_difference_as_percent_of_the_mean_size": 8.7, "mean_absolute_difference_in_changes_between_members_as_percent_of_their_mean_size": 17.5}, "HSE06 against r²SCAN+rVV10": {"on_each_member's_sign": {"agree": 3, "disagree": 0}, "on_each_pair's_order": {"agree": 3, "disagree": 0}, "mean_difference": -0.977, "mean_absolute_difference_as_percent_of_the_mean_size": 11.4, "mean_absolute_difference_in_changes_between_members_as_percent_of_their_mean_size": 105.3}}}]}